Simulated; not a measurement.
{"material": "Fm-3m Pt(110) on P4₂/mnm MnF₂(100)", "family": "metals on semiconductors and insulators", "design": {"substrate": "MnF2", "film": "Pt", "fit": 1}, "method": "One abrupt interface between two stoichiometric slabs in vacuum, at 0 K, with the film strained to the substrate. Indices are on the axes of each space group's standard setting. Each crystal was relaxed beforehand in r²SCAN+rVV10 in VASP. The learned potential PET-MAD ranked its faces and endings, and with D3 chose the arrangement, and but for magnetic metals and some other magnets set the film's thinning and inner displacements and each slab's far face, which DFT holds as they are. r²SCAN+rVV10 in our DFT code (PAW, 480 eV, dipole correction) relaxed up to 6 Å on each side of the interface, and the same atoms of each slab alone, for up to three pairs of endings. The values are those of the pair with the highest work of separation less the cost of its two cuts, which is the potential's less what the bare slabs gain in DFT. Band edges are those of the unstrained bulk crystals in HSE06, plus any spin–orbit shift from r²SCAN in VASP, lined up by the atoms' potentials in each slab's middle, and followed to the interface along any field there.", "check_against_measurements": {"summary": "The barriers were compared with published measurements on 249 pairs, whatever face was measured and with a pair's two barriers related by its measured gap, and were 0.45 eV off for electrons and 0.53 for holes (root mean square), with the largest misses on wide gaps. Their differences between two substrates under one metal beat predicting none, though for electrons only narrowly without the gaps of over 5 eV, but those between two metals on one substrate didn't: they were 0.44 eV off against 0.38, though 70% of those measured at 0.2 eV or more had the right sign. The works were compared with those of 62 pairs, mostly from liquid drops on ceramics or glass and then raised by 28% (the median by which the solid metals' calculated surface energies exceed their liquids' measured surface tensions), and were 0.76 J/m² too high on average, most of all on nitrides, SiC and diamond, and their differences were worse than predicting none (1.04 against 0.54 J/m²). The dipole is unchecked. Where two metals' barriers were calculated to differ by 0.65 eV or more, the measured difference was typically a third of that, so a ranking of metals is the calculation's, and may not hold in real contacts. The 25 electron barriers that were calculated at 0.6 eV or less, with 1.5 eV or more for holes, were 0.5 eV too low on average. About a fifth of the library was added after this comparison: most of its magnets, ordered alloys and semimetals, every crystal of over 24 atoms, and those with Pr, Nd or a noble gas. Eleven electron barriers with those metals, seven of them Cr's, were then 0.77 eV off, or 0.43 without Cr on BN, which was 2.2 eV too low. Three more were stopped unfinished.", "properties": {"electron barrier": {"bar": "missed, with an error in a change of substrate of 0.63 eV, against a bar of 0.40 and 1.31 for predicting no change", "least_change_taken_as_resolved": "0.65 eV"}, "hole barrier": {"bar": "missed, with an error in a change of substrate of 0.80 eV, against a bar of 0.40 and 1.71 for predicting no change", "least_change_taken_as_resolved": "0.8 eV"}}, "failed": {"a barrier's change between two metals on one substrate": "an error of 0.44 eV, against a bar of 0.40 and 0.38 for predicting no change", "work of separation": "an error in a change of 1.04 J/m², against a bar of 0.45 and 0.54 for predicting no change"}}, "known_limit": "Against measurements of liquid metals on crystals with a gap, this method's works of separation did worse than predicting no change. They are those of ideal, clean faces, and can be many times the measured ones, above all on diamond, SiC and nitrides.", "warnings": ["HSE06 can miss a magnet's gap by over 1 eV. It makes those of iron(III)'s and chromium(III)'s oxides too wide, and those of manganese(II)'s compounds too narrow.", "Nothing tests how far the two crystals would react in time, or whether this interface could be grown. Other faces, endings or oxygen contents can give very different values."], "substrate": {"formula": "MnF2", "space_group": "P4_2/mnm", "lattice_lengths_A": [4.835, 4.835, 3.29], "face": "(100)", "cells_in_the_ending": 1, "outer_planes_before_relaxing": "F, Mn at 0.9 Å, F at 1.9 Å, F at 2.4 Å", "on_the_relaxed_bare_face": "each element's outermost atom lies at a depth of 0.0 Å for F and 0.9 Å for Mn", "space_group_note": "The group is that without the spins. The cell was relaxed in a magnetic order of lower symmetry.", "hse06_gap_eV": 4.82, "r2scan_rvv10_gap_without_spin_orbit_coupling_eV": 2.88, "spin_orbit_coupling_included": false, "bare_ionisation_energy_eV": 7.56, "bare_electron_affinity_eV": 2.75}, "film": {"formula": "Pt", "space_group": "Fm-3m", "lattice_lengths_A": [3.935, 3.935, 3.935], "face": "(110)", "cells_in_the_ending": 1, "outer_planes_before_relaxing": "Pt, Pt at 1.4 Å, Pt at 2.8 Å", "note": "The lattice lengths are the unstrained crystal's, and the bare levels the strained film's.", "bare_work_function_eV": 5.48}, "fit": "3 cells of Pt(110) on 2 of MnF₂(100), with [1-1-2] along [010], in 31.8 Å² and 75 atoms; the film is strained by +0.3% and −3.5% in the plane and +2.9% along its normal", "values": {"electron_barrier_eV": 3.14, "hole_barrier_eV": 1.68, "work_of_separation_J_per_m2": 0.93, "shortest_distance_across_A": 2.22, "interface_dipole_eV": -0.41}, "standard_errors": {}, "definitions": {"electron_barrier_eV": "The substrate's conduction edge less the Fermi level.", "hole_barrier_eV": "The Fermi level less the substrate's valence edge.", "work_of_separation_J_per_m2": "The energy to part the interface into two relaxed slabs, with the film still strained.", "shortest_distance_across_A": "The shortest distance between an atom of the substrate and one of the film.", "interface_dipole_eV": "How far joining raises the film's levels against the substrate's, from where a common vacuum level puts them."}, "search": ["the learned potential PET-MAD, with D3's dispersion, relaxed 32 placings, and has a work of separation of 0.96 J/m² for this one", "MnF₂ ends, before relaxing and in one cell of its face, in F, Mn at 0.9 Å, F at 1.9 Å, F at 2.4 Å", "the potential has no spin, and was given Zn in place of Mn", "in the search, magnetic MnF₂ kept its bulk's structure throughout"], "other_endings": [], "bonding": "shortest distance across 2.22 Å (Pt–F, the film's atom first); contacts within 1.17 times their covalent radii and 0.7 Å of both atoms' shortest: Pt–F 6.3 per nm² at 2.22–2.23 Å, Pt–Mn 6.3 per nm² at 2.62–2.71 Å", "magnetism": ["bulk MnF₂ is antiferromagnetic, with 4.6 µB on Mn, which came lowest from 7 collinear starts in VASP's r²SCAN before it was relaxed, by 15 meV for each magnetic atom; longer and non-collinear orders weren't tried, and the real crystal's may differ", "in our DFT code's spheres, which differ from VASP's, its magnetic atoms nearest the interface have 4.0 to 4.1 µB on Mn, against 4.1 µB on Mn at the bare face; inside the slab they have 4.2 µB on Mn", "MnF₂'s cells are counted as magnetic ones, and its slab's moments needn't cancel", "with spins started as in the bulk, the joined cell has −0.2 µB, and its parts 0.0"], "moments_of_the_structures_atoms_bohr_magnetons": [-0.07, -4.18, -0.02, 0.02, 4.2, 0.03, -0.03, -4.2, -0.03, 0.03, 4.2, 0.03, -0.03, -4.2, -0.03, 0.03, 4.2, 0.03, -0.03, -4.19, -0.02, 0.03, 4.11, 0.05, -0.07, -4.18, -0.02, 0.02, 4.2, 0.03, -0.03, -4.2, -0.03, 0.03, 4.2, 0.03, -0.03, -4.2, -0.03, 0.03, 4.2, 0.03, -0.03, -4.2, -0.03, 0.03, 4.01, 0.07, 0.03, 0.02, 0.02, 0.0, -0.01, -0.01, -0.02, 0.05, 0.01, 0.04, 0.02, 0.02, 0.0, -0.01, -0.01, -0.01, 0.03, 0.07, 0.04, 0.02, 0.01, 0.01, -0.03, -0.0, -0.07, 0.02, 0.02], "structure": {"cell_A": [[0.0, 4.835, 0.0], [-6.579, 0.0, 0.0], [0.0, 0.0, 46.08]], "symbols": "F Mn F F Mn F F Mn F F Mn F F Mn F F Mn F F Mn F F Mn F F Mn F F Mn F F Mn F F Mn F F Mn F F Mn F F Mn F F Mn F Pt Pt Pt Pt Pt Pt Pt Pt Pt Pt Pt Pt Pt Pt Pt Pt Pt Pt Pt Pt Pt Pt Pt Pt Pt Pt Pt", "substrate_atoms": 48, "positions_from_the_learned_potential_A": [[-3.29, 1.47, 7.12], [-1.64, 2.42, 8.07], [-3.29, 3.37, 9.02], [-1.64, 0.95, 9.54], [-3.29, 4.84, 10.48], [-1.64, 3.89, 11.43], [-3.29, 1.47, 11.95], [-1.64, 2.42, 12.9], [-3.29, 3.37, 13.85], [-1.64, 0.95, 14.37], [-3.29, 4.84, 15.32], [-1.64, 3.89, 16.27], [-3.29, 1.47, 16.79], [-1.64, 2.42, 17.74], [-3.29, 3.37, 18.69], [-1.64, 0.95, 19.21], [-3.29, 0.0, 20.16], [-1.64, 3.89, 21.1], [-3.29, 1.47, 21.63], [-1.64, 2.42, 22.57], [-3.29, 3.37, 23.52], [-1.64, 0.95, 24.04], [-3.29, 0.0, 24.99], [-1.64, 3.89, 25.94], [0.0, 1.47, 7.12], [-4.93, 2.42, 8.07], [0.0, 3.37, 9.02], [-4.93, 0.95, 9.54], [0.0, 4.84, 10.48], [-4.93, 3.89, 11.43], [0.0, 1.47, 11.95], [-4.93, 2.42, 12.9], [0.0, 3.37, 13.85], [-4.93, 0.95, 14.37], [0.0, 4.84, 15.32], [-4.93, 3.89, 16.27], [0.0, 1.47, 16.79], [-4.93, 2.42, 17.74], [0.0, 3.37, 18.69], [-4.93, 0.95, 19.21], [0.0, 0.0, 20.16], [-4.93, 3.89, 21.1], [0.0, 1.47, 21.63], [-4.93, 2.42, 22.57], [0.0, 3.37, 23.52], [-4.93, 0.95, 24.04], [0.0, 0.0, 24.99], [-4.93, 3.89, 25.94], [-1.97, 3.11, 38.96], [-1.98, 0.69, 37.71], [-4.17, 4.72, 36.21], [-1.98, 0.69, 34.78], [-1.98, 3.11, 33.37], [-1.98, 0.68, 31.94], [-1.99, 3.11, 30.5], [-1.98, 0.72, 29.03], [-1.99, 3.13, 27.87], [-4.17, 4.72, 38.96], [-4.17, 2.31, 37.71], [-6.37, 1.5, 36.21], [-4.18, 2.31, 34.78], [-4.18, 4.72, 33.37], [-4.18, 2.3, 31.95], [-4.18, 4.72, 30.5], [-4.24, 2.34, 29.03], [-4.1, 0.12, 27.63], [-6.36, 1.5, 38.96], [-6.36, 3.92, 37.71], [-1.98, 3.11, 36.21], [-6.37, 3.92, 34.78], [-6.37, 1.5, 33.37], [-6.37, 3.92, 31.94], [-6.37, 1.53, 30.5], [-6.32, 3.98, 29.0], [-6.39, 1.49, 27.62]], "relaxed_positions_A": [[-3.29, 1.47, 7.12], [-1.64, 2.42, 8.07], [-3.29, 3.37, 9.02], [-1.64, 0.95, 9.54], [-3.29, 4.84, 10.48], [-1.64, 3.89, 11.43], [-3.29, 1.47, 11.95], [-1.64, 2.42, 12.9], [-3.29, 3.37, 13.85], [-1.64, 0.95, 14.37], [-3.29, 4.84, 15.32], [-1.64, 3.89, 16.27], [-3.29, 1.47, 16.79], [-1.64, 2.42, 17.74], [-3.29, 3.37, 18.69], [-1.64, 0.95, 19.21], [-3.29, 0.0, 20.16], [-1.64, 3.8, 21.01], [-3.29, 1.39, 21.72], [-1.64, 2.42, 22.56], [-3.27, 3.53, 23.31], [-1.63, 1.04, 24.17], [-3.27, -0.01, 24.93], [-1.62, 3.62, 25.47], [0.0, 1.47, 7.12], [-4.93, 2.42, 8.07], [0.0, 3.37, 9.02], [-4.93, 0.95, 9.54], [0.0, 4.84, 10.48], [-4.93, 3.89, 11.43], [0.0, 1.47, 11.95], [-4.93, 2.42, 12.9], [0.0, 3.37, 13.85], [-4.93, 0.95, 14.37], [0.0, 4.84, 15.32], [-4.93, 3.89, 16.27], [0.0, 1.47, 16.79], [-4.93, 2.42, 17.74], [0.0, 3.37, 18.69], [-4.93, 0.95, 19.21], [0.0, 0.0, 20.16], [-4.93, 3.81, 21.02], [0.01, 1.4, 21.7], [-4.93, 2.45, 22.6], [-0.01, 3.55, 23.31], [-4.93, 1.01, 24.15], [0.01, -0.06, 24.97], [-4.96, 3.52, 25.39], [-2.13, 2.65, 38.56], [-2.13, 0.23, 37.31], [-4.33, 4.26, 35.81], [-2.14, 0.23, 34.37], [-2.14, 2.65, 32.97], [-2.15, 0.22, 31.53], [-2.15, 2.64, 30.12], [-2.13, 0.22, 28.66], [-2.14, 2.59, 27.37], [-4.32, 4.26, 38.56], [-4.33, 1.84, 37.31], [-6.52, 1.04, 35.81], [-4.33, 1.84, 34.37], [-4.33, 4.26, 32.97], [-4.33, 1.85, 31.53], [-4.33, 4.26, 30.12], [-4.34, 1.83, 28.65], [-4.3, -0.55, 27.38], [-6.52, 1.04, 38.56], [-6.52, 3.46, 37.31], [-2.14, 2.65, 35.81], [-6.53, 3.46, 34.37], [-6.53, 1.04, 32.97], [-6.53, 3.46, 31.54], [-6.53, 1.04, 30.16], [-6.53, 3.44, 28.68], [-6.53, 1.0, 27.37]], "largest_force_eV_per_A": 0.052}, "run_times": ["structure search with the learned potential PET-MAD and D3 (75 atoms): 138 s on 16 vCPUs (AMD EPYC).", "r²SCAN+rVV10 potentials and edges of a bulk crystal in our DFT code (6 atoms): 6 s on 16 vCPUs (AMD EPYC).", "HSE06 band edges of a bulk crystal in our DFT code (6 atoms): 20 s on 16 vCPUs (Intel Xeon).", "r²SCAN+rVV10 relaxation of a slab in our DFT code, 3 runs (27 to 75 atoms): 104 to 2,702 s each on 16 vCPUs (AMD EPYC, Intel Xeon).", "r²SCAN+rVV10 single point of a slab in our DFT code (75 atoms): 297 s on 60 vCPUs (Intel Xeon).", "r²SCAN+rVV10 single point of a slab in our DFT code, 2 runs (27 to 48 atoms): 62 to 179 s each on 16 vCPUs (Intel Xeon)."]}